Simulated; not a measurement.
{"formula": "CaBi2S4", "space_group": "R-3m", "property": "band gap", "method": {"name": "HSE06, without phonons or spin–orbit coupling, but for the values that name the coupling", "program": "dft", "known_error": "In our tests on 56 compounds of Tl, Pb or Bi, HSE06 without spin–orbit coupling missed the measured gap by 0.5 eV on average, and was usually too wide."}, "notes": ["The change that spin–orbit coupling makes to the gap is from HSE06 made self-consistent with it.", "In our tests on 16 gaps under 4 eV, HSE06 with the coupling was 0.2 eV narrower than measured on average, and it can be 1 eV narrower in an ionic crystal."], "values": {"band_gap_eV": 1.86, "gap_type": "direct", "valence_top_at": "Γ", "conduction_bottom_at": "Γ", "least_direct_gap_eV": 1.86, "band_gap_with_spin_orbit_eV": 1.14, "least_direct_gap_with_spin_orbit_eV": 1.14}, "structure": {"cell": {"a": 4.021, "c": 38.031}, "sites": [["Ca", "3a", 0, 0, 0], ["Bi", "6c", 0, 0, 0.4258], ["S", "6c", 0, 0, 0.1298], ["S", "6c", 0, 0, 0.291]], "relaxed_in": "r²SCAN+rVV10", "starting_structure": "a guess, made by putting other elements into a structure that a learned potential had relaxed, and scaling its cell"}, "ground_state": {"method": "r²SCAN+rVV10", "program": "dft", "energy_above_hull_meV_per_atom": 38, "band_gap_eV": 1.53, "band_gap_with_spin_orbit_eV": 0.84, "magnetic_order": "none"}, "run_times": {"this_property": ["HSE06 single point with band energies (7 atoms, 64 k-points, bands at 1 k-point): 11 s on 16 vCPUs (AMD EPYC).", "HSE06 single point (7 atoms, 25 k-points): 5 s on 16 vCPUs (AMD EPYC).", "HSE06+SOC single point (7 atoms, 25 k-points): 18 s on 16 vCPUs (AMD EPYC).", "Together these used 9.1 vCPU-minutes."]}}